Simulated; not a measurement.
{"formula": "La5Y3O12", "space_group": "I2_12_12_1", "property": "dielectric response", "method": {"name": "r²SCAN perturbation theory, at 0 K", "program": "dft", "known_error": "In our tests against measurements, in r²SCAN, electronic permittivities of main-group and closed-shell compounds were typically 4% too high (65 crystals), and static ones under 20 were 4% off (85, mostly measured at room temperature)."}, "notes": ["The indices and the reflectance, at normal incidence, hold well below the gap and above the vibrations, and the polarisability is by Clausius and Mossotti's relation. A single permittivity is a mean over directions, and the single index and the reflectance follow from the mean electronic permittivity. The principal indices are listed lowest first, and the birefringence is their spread.", "Tensors have x along a and y in the plane of a and b, and a Born tensor is that of the atom at its site's listed position, with a row for each direction of the field. An element's sites are numbered in the structure's order.", "The listed frequencies are harmonic, at Γ and transverse, with each degenerate set given once. Stability away from Γ wasn't calculated.", "The static permittivity is for a cell that keeps its shape, so it leaves out any part from a piezoelectric strain.", "The remaining notes are on the crystal's structure and ground state.", "The gap in r²SCAN is typically 20 to 30% too narrow, by our tests."], "structure": {"cell": {"a": 11.066, "b": 11.075, "c": 11.144}, "sites": [["La", "4a", 0.2182, 0, 0.25], ["La", "4a", 0.7222, 0, 0.25], ["La", "4b", 0.25, 0.7813, 0], ["La", "4c", 0, 0.25, 0.2144], ["La", "4c", 0, 0.25, 0.7217], ["Y", "4b", 0.25, 0.2848, 0], ["Y", "8d", 0.0003, 0.0039, 0.9976], ["O", "8d", 0.0932, 0.1317, 0.3735], ["O", "8d", 0.1038, 0.3591, 0.8761], ["O", "8d", 0.126, 0.0945, 0.6355], ["O", "8d", 0.1281, 0.4026, 0.1291], ["O", "8d", 0.1346, 0.3746, 0.5964], ["O", "8d", 0.14, 0.1333, 0.0901]], "relaxed_in": "r²SCAN", "starting_structure": "a guess, made by putting other elements into another crystal's structure, and relaxing or resizing it with learned potentials"}, "values": {"static_permittivity": 15.9, "electronic_permittivity": 3.93, "ionic_permittivity": 12.0, "refractive_index": 1.98, "principal_refractive_indices": [1.98, 1.984, 1.985], "birefringence": 0.004, "reflectance_below_the_gap": 0.109, "electronic_polarisability_Å3_per_formula_unit": 40.3, "static_permittivity_tensor": [[15.9, 0, 0], [0, 15.8, 0], [0, 0, 16.0]], "electronic_permittivity_tensor": [[3.94, 0, 0], [0, 3.92, 0], [0, 0, 3.94]], "born_charges_e": [{"site": "La1", "mean": 3.93, "tensor": [[3.87, 0, 0], [0, 3.72, 0.5], [0, 0.5, 4.21]]}, {"site": "La2", "mean": 3.96, "tensor": [[3.84, 0, 0], [0, 3.76, -0.41], [0, -0.42, 4.27]]}, {"site": "La3", "mean": 3.96, "tensor": [[4.19, 0, 0.46], [0, 3.92, 0], [0.43, 0, 3.76]]}, {"site": "La4", "mean": 3.92, "tensor": [[3.73, -0.37, 0], [-0.39, 4.22, 0], [0, 0, 3.82]]}, {"site": "La5", "mean": 3.95, "tensor": [[3.81, 0.38, 0], [0.44, 4.15, 0], [0, 0, 3.89]]}, {"site": "Y1", "mean": 3.62, "tensor": [[3.94, 0, -0.36], [0, 3.43, 0], [-0.3, 0, 3.49]]}, {"site": "Y2", "mean": 3.81, "tensor": [[3.82, -0.56, 0.41], [-0.47, 3.8, 0.56], [0.51, 0.47, 3.8]]}, {"site": "O1", "mean": -2.59, "tensor": [[-2.46, 0.02, -0.2], [0.08, -2.43, 0.18], [-0.19, 0.15, -2.89]]}, {"site": "O2", "mean": -2.56, "tensor": [[-2.46, -0.07, -0.28], [-0.13, -2.37, -0.22], [-0.25, -0.18, -2.85]]}, {"site": "O3", "mean": -2.61, "tensor": [[-2.89, 0.24, -0.19], [0.27, -2.49, 0.03], [-0.23, 0.08, -2.47]]}, {"site": "O4", "mean": -2.58, "tensor": [[-2.86, -0.29, -0.26], [-0.29, -2.46, 0.03], [-0.3, -0.01, -2.41]]}, {"site": "O5", "mean": -2.62, "tensor": [[-2.45, 0.22, 0.06], [0.19, -2.89, -0.26], [0.01, -0.28, -2.5]]}, {"site": "O6", "mean": -2.52, "tensor": [[-2.39, -0.16, 0.12], [-0.1, -2.76, 0.13], [0.07, 0.21, -2.41]]}], "infrared_active_frequencies_cm-1": [87, 87, 89, 92, 94, 98, 99, 102, 114, 121, 125, 128, 130, 132, 132, 138, 139, 143, 144, 154, 156, 166, 169, 174, 181, 183, 184, 191, 196, 201, 203, 207, 207, 235, 235, 237, 245, 246, 248, 266, 266, 268, 268, 270, 271, 277, 278, 280, 283, 286, 287, 288, 292, 293, 300, 301, 302, 304, 304, 306, 312, 321, 322, 323, 331, 334, 350, 352, 354, 371, 373, 374, 378, 379, 395, 395, 396, 397, 410, 410, 418, 477, 484, 488, 513, 514, 514, 540, 541, 546], "permittivity_that_each_adds": [0.0, 0.01, 0.0, 0.0, 0.01, 0.01, 0.0, 0.0, 0.03, 0.06, 0.02, 0.0, 0.03, 0.0, 0.03, 0.01, 0.06, 0.01, 0.0, 0.02, 0.0, 0.05, 0.01, 0.04, 0.0, 0.02, 0.12, 0.0, 0.1, 0.09, 0.0, 0.0, 0.02, 0.2, 0.86, 0.83, 0.26, 0.04, 0.22, 0.34, 0.14, 0.86, 1.6, 0.61, 0.39, 0.4, 0.64, 0.13, 0.0, 0.08, 0.27, 0.49, 0.07, 0.19, 0.4, 0.19, 1.32, 0.03, 0.13, 0.07, 0.1, 0.0, 0.0, 0.04, 0.01, 0.01, 0.13, 0.01, 0.03, 0.0, 0.0, 0.0, 0.0, 0.01, 0.03, 0.02, 0.0, 0.02, 0.0, 0.0, 0.0, 0.0, 0.0, 0.0, 0.01, 0.01, 0.02, 0.0, 0.0, 0.0], "other_optical_frequencies_cm-1": [99, 101, 107, 123, 143, 157, 185, 201, 209, 261, 276, 280, 292, 297, 308, 313, 324, 336, 351, 358, 368, 480, 515, 520, 528, 537, 542], "highest_polar_longitudinal_frequency_cm-1": 568}, "ground_state": {"method": "r²SCAN", "program": "dft", "energy_above_hull_meV_per_atom": 28, "magnetic_order": "none"}, "notes_on_the_results": {"notes": ["Of the 12.0 that the ions add to the mean permittivity, 1.60 comes from the vibration at 268 cm⁻¹ (kinetic energy 82% O and 11% Y) and 1.32 from that at 302 cm⁻¹ (87% O). The lowest vibration that adds 0.1 or more is at 184 cm⁻¹ (65% La, 25% Y and 10% O), and adds 0.12. The polar vibrations' mean frequency, weighted by what each adds and taken over inverse squares, is 258 cm⁻¹.", "The lowest optical vibration's kinetic energy is 83% La and 11% Y, and the highest one's 97% O."]}, "run_times": {"this_property": ["r²SCAN DFPT Γ-point phonons, permittivity and Born charges with their ground state (40 atoms, 16 k-points, further k-points of its own for the field's response): 2.8 min on 16 vCPUs (AMD EPYC)."]}}